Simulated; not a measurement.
{"series": "Ordered monolayers: R = 11-aminoundecyl; bare W(110); 4.72 molecules per nm²", "what_changes": "the head", "about": "These values are gathered from the members' own records, and the series may have further members that aren't given here. A pair of members is compared in the methods that have both. The methods disagree on it if two put it in opposite orders, each by more than any stated margin, and it's otherwise too close to tell if one is within that margin. Signs are counted likewise. A percentage is null where the mean size is within the margin. Agreement between methods doesn't show that they're right.", "quantities": [{"quantity": "the energy of the equation, per molecule, in eV", "methods_and_checks": ["Plane-wave PAW DFT in VASP 6.6.1, at 0 K with no vibrations. rev-vdW-DF2 relaxed the structures, and r²SCAN+rVV10, optB88-vdW and BEEF-vdW are single points on those. These calculations missed our marks against measured monolayers, as their changes of work function are off by 69 to 87%, mostly too negative, and their energies are unchecked. A second, harder search of 55 random layers found a packing over 0.1 eV lower for 3 of them, by up to 0.3 eV (16%). It moved their changes of work function, which depend strongly on the packing, by about 0.14 eV (12%) on average, and by up to 1.6 eV."], "members": [{"member": "R–COOH → RCOO* + ½ H₂", "note": "A carboxylate has bent over, and binds through its carbon too, with two single C–O bonds. Its dipole is unlike the upright form's.", "rev-vdW-DF2": -3.18, "r²SCAN+rVV10": -3.34, "optB88-vdW": -3.58, "BEEF-vdW": -2.39}, {"member": "R–PO(OH)₂ → RPO₃H* + ½ H₂", "rev-vdW-DF2": -3.83, "r²SCAN+rVV10": -4.07, "optB88-vdW": -4.31, "BEEF-vdW": -3.13}, {"member": "R–SH → RS* + ½ H₂", "rev-vdW-DF2": -3.31, "r²SCAN+rVV10": -3.49, "optB88-vdW": -3.61, "BEEF-vdW": -2.8}], "agreement": {"margin": 0.1, "all methods": {"on_each_member's_sign": {"agree": 3, "disagree": 0}, "on_each_pair's_order": {"agree": 2, "disagree": 0, "too_close_to_tell": 1}}, "r²SCAN+rVV10 against rev-vdW-DF2": {"on_each_member's_sign": {"agree": 3, "disagree": 0}, "on_each_pair's_order": {"agree": 3, "disagree": 0}, "mean_difference": -0.193, "mean_absolute_difference_as_percent_of_the_mean_size": 5.6, "mean_absolute_difference_in_changes_between_members_as_percent_of_their_mean_size": 12.3}, "optB88-vdW against rev-vdW-DF2": {"on_each_member's_sign": {"agree": 3, "disagree": 0}, "on_each_pair's_order": {"agree": 2, "disagree": 0, "too_close_to_tell": 1}, "mean_difference": -0.393, "mean_absolute_difference_as_percent_of_the_mean_size": 11.4, "mean_absolute_difference_in_changes_between_members_as_percent_of_their_mean_size": 27.7}, "BEEF-vdW against rev-vdW-DF2": {"on_each_member's_sign": {"agree": 3, "disagree": 0}, "on_each_pair's_order": {"agree": 3, "disagree": 0}, "mean_difference": 0.667, "mean_absolute_difference_as_percent_of_the_mean_size": 19.4, "mean_absolute_difference_in_changes_between_members_as_percent_of_their_mean_size": 43.1}}}, {"quantity": "the change of work function, in eV", "methods_and_checks": ["Plane-wave PAW DFT in VASP 6.6.1, at 0 K with no vibrations. rev-vdW-DF2 relaxed the structures, and r²SCAN+rVV10, optB88-vdW and BEEF-vdW are single points on those. These calculations missed our marks against measured monolayers, as their changes of work function are off by 69 to 87%, mostly too negative, and their energies are unchecked. A second, harder search of 55 random layers found a packing over 0.1 eV lower for 3 of them, by up to 0.3 eV (16%). It moved their changes of work function, which depend strongly on the packing, by about 0.14 eV (12%) on average, and by up to 1.6 eV."], "members": [{"member": "R–COOH → RCOO* + ½ H₂", "note": "A carboxylate has bent over, and binds through its carbon too, with two single C–O bonds. Its dipole is unlike the upright form's.", "rev-vdW-DF2": -1.96, "r²SCAN+rVV10": -2.08, "optB88-vdW": -1.87, "BEEF-vdW": -1.82}, {"member": "R–PO(OH)₂ → RPO₃H* + ½ H₂", "rev-vdW-DF2": -3.45, "r²SCAN+rVV10": -3.55, "optB88-vdW": -3.41, "BEEF-vdW": -3.31}, {"member": "R–SH → RS* + ½ H₂", "rev-vdW-DF2": -3.05, "r²SCAN+rVV10": -3.18, "optB88-vdW": -3.0, "BEEF-vdW": -2.9}], "agreement": {"margin": 0.3, "all methods": {"on_each_member's_sign": {"agree": 3, "disagree": 0}, "on_each_pair's_order": {"agree": 3, "disagree": 0}}, "r²SCAN+rVV10 against rev-vdW-DF2": {"on_each_member's_sign": {"agree": 3, "disagree": 0}, "on_each_pair's_order": {"agree": 3, "disagree": 0}, "mean_difference": -0.117, "mean_absolute_difference_as_percent_of_the_mean_size": 4.1, "mean_absolute_difference_in_changes_between_members_as_percent_of_their_mean_size": 2.0}, "optB88-vdW against rev-vdW-DF2": {"on_each_member's_sign": {"agree": 3, "disagree": 0}, "on_each_pair's_order": {"agree": 3, "disagree": 0}, "mean_difference": 0.06, "mean_absolute_difference_as_percent_of_the_mean_size": 2.1, "mean_absolute_difference_in_changes_between_members_as_percent_of_their_mean_size": 3.4}, "BEEF-vdW against rev-vdW-DF2": {"on_each_member's_sign": {"agree": 3, "disagree": 0}, "on_each_pair's_order": {"agree": 3, "disagree": 0}, "mean_difference": 0.143, "mean_absolute_difference_as_percent_of_the_mean_size": 5.1, "mean_absolute_difference_in_changes_between_members_as_percent_of_their_mean_size": 0.7}}}]}